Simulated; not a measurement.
{"property": "how strain changes a point defect's energies", "host": "wurtzite AlN", "formula": "AlN", "defect": "Be on a site of Al", "symbol": "Be_Al", "method": "Plane-wave PAW DFT, in a supercell of 300 sites with one k-point at Γ, Gaussian smearing of 0.01 eV and no symmetry, at 0 K and without vibrations, dispersion or spin–orbit coupling. Each charge starts from its own lowest site, structure and spin, which a search of many sites, rebonded shapes and random moves had found in r²SCAN and HSE06, without strain and with an older build. HSE06 relaxed the atoms to 0.005 eV/Å without strain, and to 0.01 at each strain of the series. DD-r²SCAN and r²SCAN each moved the atoms again, without strain. Each method has its own lattice and elastic constants, and its cutoff's middle is 510 eV in HSE06, 570 eV in DD-r²SCAN and 570 eV in r²SCAN. DD-r²SCAN is a dielectric-dependent global hybrid on r²SCAN, whose 23.6% of exact exchange is the inverse of r²SCAN's optical permittivity. G₀W₀ gives only the slope of the host's gap, on r²SCAN's orbitals and lattice and among 6×6×2 k-points, and warned that its gap or screening isn't converged. Each relaxed cell was searched for lower electronic states, with an open shell's net spin held. A strained one starts from the unstrained structure and magnetic order, so another form may come lower under strain. Dipoles come from the stress less the perfect supercell's, averaged over the defect's own symmetry. Charged formation energies have Kumagai and Oba's correction, with r²SCAN's static permittivity and its slope in the strain. Their dipoles take the band edge's own slope, in place of the program's estimated offset.", "known_error": "Against measurements, and as a share of their mean size, HSE06 missed the volumes of 12 dopants in Si, Ge, GaAs and diamond by 20% on average, the pressure shifts of 16 levels in Si, Ge, GaAs and InP by 19%, and the traceless dipoles of 6 defects in Si and diamond by 26%, with every clear sign right. Most of those levels' shifts are largely the band's own. No other host was checked, and so no oxide or nitride.", "definitions": "Strain and stress are positive in tension. The conventional cell's a lies along x and its b in the plane of x and y, and tensors are listed as xx, yy, zz, yz, xz and xy. The elastic dipole is minus the formation energy's slope in the strain, with the atoms' chemical potentials fixed. The relaxation volume is that energy's slope in the pressure, where 1 Å³ is 6.24 meV/GPa. It's the crystal's change of volume at a fixed number of sites. An atom's listed neighbours are only its nearest, and may leave out bonds that are over about a tenth longer. A charged defect's values depend on where its electrons go, and have the Fermi level tied to the valence band's top unless they name the conduction band. Where a strain splits either edge, dipoles and slopes take its mean, while the series takes the highest valence state and the lowest conduction one. Under biaxial strain the crystal is a film on the named plane with a free face, and under uniaxial stress a bar along the named direction with free sides, both by linear elasticity. The values hold only for the printed form and its copies under the host's symmetry. Any form on an unlike site or along an unlike bond (basal instead of along c, or the reverse) wasn't strained, though it can lie close in energy and have slopes of the other sign.", "notes": [], "host_crystal": {"space_group": "P6_3mc", "a_b_c_Å": {"HSE06": [3.105, 3.105, 4.968], "DD-r²SCAN": [3.094, 3.094, 4.951], "r²SCAN": [3.107, 3.107, 4.979]}, "volume_per_atom_Å3": {"HSE06": 10.37, "DD-r²SCAN": 10.26, "r²SCAN": 10.41}, "bulk_modulus_GPa": {"HSE06": 212, "DD-r²SCAN": 220, "r²SCAN": 210}, "elastic_constants_in_HSE06_GPa": {"C11": 406, "C12": 140, "C13": 110, "C33": 381, "C44": 123, "C66": 133}, "band_gap_eV": {"HSE06": 5.62, "DD-r²SCAN": 6.79, "r²SCAN": 4.91}, "gap_under_pressure_meV_per_GPa": {"HSE06": 43.7, "DD-r²SCAN": 43.8, "r²SCAN": 42.1, "G₀W₀": 47.5}, "dipole_to_add_per_unit_charge_for_the_conduction_band_in_HSE06_eV": [12.2, 12.2, 4.4, 0.0, 0.0, 0.0]}, "states": [{"charge": 0, "net_spin_μB": 1, "structure_in_HSE06": {"point_group_within_0.04_Å": "3m", "in_words": "One Be has 3 N at 1.72 Å, and lies 0.41 Å from a site of Al, which in the perfect crystal has 4 neighbours at a mean 1.89 Å. The largest moments, in μB, are 0.66 on N.", "nearest_atoms_Å": ["Be 0.00 0.00 0.00", "N 1.48 0.85 -0.16", "N -1.48 0.85 -0.16", "N 0.00 -1.71 -0.16", "N 0.00 0.00 2.55"]}, "Bader_charges_and_volumes_in_HSE06": "Be +1.72 e and 1.7 Å³; the perfect host's Al +2.48 e and 3.7 Å³; the perfect host's N -2.48 e and 17.0 Å³", "elastic_dipole_eV": {"HSE06": [-3.5, -3.5, -0.7, 0.0, 0.0, 0.0], "DD-r²SCAN": [-3.5, -3.5, -0.3, 0.0, 0.0, 0.0], "r²SCAN": [-3.4, -3.4, -1.4, 0.0, 0.0, 0.0]}, "relaxation_volume_Å3": {"HSE06": -1.9, "DD-r²SCAN": -1.7, "r²SCAN": -2.0}, "slopes_of_the_formation_energy": {"meV_per_%_of_biaxial_strain": {"(0 0 1)": {"HSE06": 66, "DD-r²SCAN": 68, "r²SCAN": 61}}, "meV_per_%_of_strain_under_uniaxial_stress": {"[1 0 0]": {"HSE06": 23, "DD-r²SCAN": 24, "r²SCAN": 22}}}}, {"charge": -1, "net_spin_μB": 0, "structure_in_HSE06": {"point_group_within_0.1_Å": "3m", "in_words": "One Be has 4 N at 1.82 to 1.83 Å, and lies on a site of Al, which in the perfect crystal has 4 neighbours at a mean 1.89 Å.", "nearest_atoms_Å": ["Be 0.00 0.00 0.00", "N 0.00 0.00 1.82", "N 1.50 -0.87 -0.59", "N -1.50 -0.87 -0.59", "N 0.00 1.74 -0.59"]}, "Bader_charges_and_volumes_in_HSE06": "Be +1.72 e and 1.7 Å³", "elastic_dipole_eV": {"HSE06": [-1.8, -1.8, -10.9, 0.0, 0.0, 0.0], "DD-r²SCAN": [-1.7, -1.7, -10.9, 0.0, 0.0, 0.0], "r²SCAN": [-1.8, -1.8, -10.9, 0.0, 0.0, 0.0]}, "relaxation_volume_Å3": {"HSE06": -4.0, "DD-r²SCAN": -3.8, "r²SCAN": -4.0}, "relaxation_volume_with_the_Fermi_level_at_the_conduction_band_Å3": {"HSE06": -11.0, "DD-r²SCAN": -10.8, "r²SCAN": -10.7}, "slopes_of_the_formation_energy": {"meV_per_%_of_biaxial_strain": {"(0 0 1)": {"HSE06": -26, "DD-r²SCAN": -29, "r²SCAN": -25}}, "meV_per_%_of_strain_under_uniaxial_stress": {"[1 0 0]": {"HSE06": -9, "DD-r²SCAN": -10, "r²SCAN": -9}}}}], "levels": [{"transition": "(0/-1)", "above_the_valence_band_eV": {"HSE06": 0.99, "DD-r²SCAN": 1.54, "r²SCAN": 0.53}, "growth_of_its_distance_from_the_valence_band_meV_per_GPa": {"HSE06": -13, "DD-r²SCAN": -13, "r²SCAN": -12}, "growth_of_its_distance_from_the_conduction_band_meV_per_GPa": {"HSE06": 57, "DD-r²SCAN": 57, "r²SCAN": 54}}], "agreement_of_the_methods": "Each of the defect's volumes and slopes has 3 methods. Of the 9 that aren't close to zero, they agree on every sign, and their range is a median 10% of the largest size. They agree on the order of the charges' volumes.", "series_in_HSE06": {"hydrostatic_pressure": {"volume_change_%": [-1.5, 0.0, 1.5], "pressure_GPa": [3.27, 0.0, -3.08], "band_gap_eV": [5.761, 5.623, 5.485], "charge_0": {"change_in_formation_energy_meV": [-41, 0, 33], "mean_distance_from_Be_to_its_3_nearest_N_Å": [1.708, 1.717, 1.726]}, "charge_-1": {"change_in_formation_energy_meV": [-83, 0, 76], "mean_distance_from_Be_to_its_4_nearest_N_Å": [1.818, 1.832, 1.845]}, "(0/-1)_above_the_valence_band_eV": [0.949, 0.991, 1.034]}, "biaxial_strain_on_(0 0 1)": {"strain_%": [-2.0, -1.0, 0.0, 1.0, 2.0], "stress_GPa": [-10.51, -5.05, 0.0, 4.65, 8.92], "volume_change_per_unit_strain": 1.42, "band_gap_eV": [6.014, 5.84, 5.623, 5.405, 5.189], "rise_of_the_valence_top_beyond_its_mean_slope_meV": [28, -2, 0, -4, -15], "charge_0": {"change_in_formation_energy_meV": [-144, -69, 0, 63, 121], "mean_distance_from_Be_to_its_3_nearest_N_Å": [1.683, 1.7, 1.717, 1.735, 1.753]}, "charge_-1": {"change_in_formation_energy_meV": [4, 23, 0, -27, -57], "mean_distance_from_Be_to_its_4_nearest_N_Å": [1.806, 1.818, 1.832, 1.845, 1.859]}, "(0/-1)_above_the_valence_band_eV": [1.139, 1.084, 0.991, 0.901, 0.814]}, "uniaxial_stress_along_[1 0 0]": {"strain_%": [-1.0, 0.0, 1.0], "stress_GPa": [-3.53, 0.0, 3.35], "volume_change_per_unit_strain": 0.51, "band_gap_eV": [5.698, 5.623, 5.544], "charge_0": {"change_in_formation_energy_meV": [-24, 0, 23], "mean_distance_from_Be_to_its_3_nearest_N_Å": [1.711, 1.717, 1.723]}, "charge_-1": {"change_in_formation_energy_meV": [8, 0, -10], "mean_distance_from_Be_to_its_4_nearest_N_Å": [1.827, 1.832, 1.837]}, "(0/-1)_above_the_valence_band_eV": [1.024, 0.991, 0.959]}}, "run_times": ["HSE06 relaxation and search for lower states of the perfect supercell, in the DFT code (300 atoms): 30 s on one H100.", "HSE06 relaxation and search for lower states, in the DFT code (300 atoms): 35 s on one H100.", "HSE06 relaxations and searches for lower states under strain of the perfect supercell, in the DFT code, 3 runs (300 atoms): 50 to 97 s each on one H200.", "HSE06 relaxations and searches for lower states under strain, in the DFT code, 2 runs (300 atoms): 163 to 171 s each on one H200.", "HSE06 relaxation and search for lower states, in the DFT code (300 atoms): 28 s on one H200.", "DD-r²SCAN relaxation and search for lower states of the perfect supercell, in the DFT code (300 atoms): 43 s on one H200.", "DD-r²SCAN relaxation and search for lower states, in the DFT code (300 atoms): 46 s on one H100.", "DD-r²SCAN relaxation and search for lower states, in the DFT code (300 atoms): 46 s on one H200.", "r²SCAN relaxation and search for lower states of the perfect supercell, in the DFT code (300 atoms): 66 s on 16 vCPUs (AMD EPYC).", "r²SCAN relaxation and search for lower states, in the DFT code, 2 runs (300 atoms): 67 to 188 s each on 16 vCPUs (AMD EPYC)."]}